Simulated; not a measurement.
{"reaction": "TaH3Cp2 + HBr → TaH2Cp2Br + H2", "what": "Protolysis in the gas: the Br of HBr takes the place of H on Ta, and that leaves with its H.", "abbreviations": {"Cp": "cyclopentadienyl, C5H5"}, "about": "One reaction of two uncharged molecules in the gas. The first is a precursor for atomic layer or chemical vapour deposition, a fragment of one or the product of its earlier exchanges, and the other a co-reactant, etchant, by-product or radical that it may meet. Such reactions run where doses overlap, and are only analogues of those on a surface. The reaction was listed by rule, so the same pair may react faster in another way, and its molecules may never have been made. Each is taken as a monomer, though some, such as BH3 and many of Al's, dimerise. Formulas show which atoms are joined, and no multiple bonds.", "method": {"program": "PySCF 2.15.1, in Gaussian basis sets with density fitting. Elements beyond Kr have scalar-relativistic core potentials, and lighter ones no relativity.", "search": "The learned potential OrbMol-v2 searched each molecule's shapes, conformers and spins. It sought the path from random guesses with the bonds half made, and by drawing the free molecules together, and followed each saddle down on both sides. Isomers of one complex are taken to interconvert freely.", "structures": "The lowest few forms of each molecule and the lowest path's saddles were relaxed in ωB97X-D3(BJ), in def2-TZVP with def2-SVP on C and H. So were that path's intermediates, and the reactants' complex and the deepest one where the potential binds them by over 34 kJ/mol, in one whole spin. That functional also gave the harmonic vibrations (by finite differences), the dipoles, the Mayer bond orders and the Hirshfeld charges, whose free atoms are spherical, spin-restricted Hartree–Fock ones.", "energies": "Single points on those structures in def2-TZVPD, with no counterpoise correction. ωB97M-V is the main method, and each molecule has the spin that is lowest in it. Open shells are unrestricted, and so is a singlet saddle, pair's complex or molecule with a partly filled d shell, where ωB97X-D3(BJ) finds that lower. Those states were tested for stability only in that functional, from which the others start. The d⁰ molecules of Cr, Ru and Os were tested too, unless a doubt says otherwise, but are taken as open shells only where all four functionals prefer that by 8 kJ/mol or more, since exact exchange favours it. Other singlet molecules are restricted and untested. r²SCAN has no exact exchange, and usually puts barriers too low. Spin–orbit coupling is left out, but for the levels of free O, OH and halogen atoms, which are from separate first-order PBE0 runs in our DFT code.", "thermal_terms": "Ideal gases at 1 bar, of rigid rotors with unscaled harmonic vibrations, each in one conformer. The entropy of modes under about 100 cm⁻¹ is damped by Grimme's formula. All the methods share these terms.", "rates": "Transition-state theory from the free reactants over each saddle, with Eckart's tunnelling. That is in series with their meeting, as hard spheres 5 Å across, and with the products' parting, by detailed balance with such a meeting (or for a single product, with its falling apart at kT/h). They're forward rates, in the limit of high pressure, with any complex in a steady state. An error of 10 kJ/mol changes one eightfold at 300 °C. The shared entropies' error can be tenfold too, and isn't in the spread."}, "known_errors": ["Against measurements on small molecules, ωB97M-V missed three of our five marks. Its reaction enthalpies are off by 7 kJ/mol on average (8%) in 27 cases with no transition metal, which passed, and by 20 (24%) in 14 with one, which missed. Its 16 rates of abstraction are off threefold on average, which passed. Its 12 other rates are off twentyfold, and their changes between like cases by 106%, which missed. The worst are its only two of transition metals: Ti(NMe2)4 with NH3 is ten million times too slow, for no known reason, and Fe(CO)4 with H2, which changes spin, 20,000 times too fast. Its 20 activation energies are off by 7 kJ/mol (42%), which missed. In that order CCSD(T), which lacks that Ti case, is off by 6%, 16%, elevenfold, eightfold and 21%. Four more cases have no calculated rate. Nearly all the rates are of silanes and germanes, and none is of Mo, W, Ru, Rh or Ir, nor of an exchange between centres, a silylation, an addition to an oxo or a transfer of O.", "In 47 random cases with a rate, most of them small, a separate search from other random starts gave one over ten times higher in 1 (2%), by 300,000 times, and over ten times lower in 2.", "DFT refines only the potential's lowest saddle for a stage, unless that fails. "], "molecules": {"TaH3Cp2": {"spin": "singlet", "reacting_bonds": ["Ta–H 1.77 Å, order 0.92"], "charges_e": ["Ta +0.25"], "dipole_D": 2.84, "symmetry_number": 2}, "HBr": {"spin": "singlet", "reacting_bonds": ["H–Br 1.42 Å, order 0.99"], "dipole_D": 0.95, "symmetry_number": 1}, "TaH2Cp2Br": {"spin": "singlet", "reacting_bonds": ["Ta–Br 2.66 Å, order 0.82"], "charges_e": ["Ta +0.33"], "dipole_D": 6.52, "symmetry_number": 2}, "H2": {"spin": "singlet", "reacting_bonds": ["H–H 0.76 Å, order 1.00"], "dipole_D": 0.0, "symmetry_number": 2}}, "reaction_enthalpy_at_298_K_kJ_mol": {"ωB97M-V": -85.6, "PW6B95-D3(BJ)": -94.3, "PBE0-D3(BJ)": -86.8, "r²SCAN-D4": -89.0, "range": "8.7 kJ/mol, 10% of their mean size", "signs": "agree"}, "of_which_zero_point_kJ_mol": -3.2, "reaction_entropy_at_298_K_J_mol_K": -31.4, "ωB97M-V_reaction_free_energy_at_1_bar_kJ_mol": {"100 °C": -73.7, "200 °C": -70.4, "300 °C": -67.3, "400 °C": -64.3}, "paths": [{"whole_spin": "singlet", "tries": 256, "path": "The lowest found. A lower one may exist.", "stages": [{"imaginary_mode_cm-1": "493i", "enthalpy_over_the_free_reactants_at_298_K_kJ_mol": {"ωB97M-V": 50.2, "PW6B95-D3(BJ)": 40.0, "PBE0-D3(BJ)": 48.3, "r²SCAN-D4": 48.1, "range": "10.2 kJ/mol, 22% of their mean size", "signs": "agree"}, "of_which_zero_point_kJ_mol": 4.3, "entropy_at_298_K_J_mol_K": -123.5, "parting": ["Ta–H 2.57 Å, order 0.15", "H–Br 2.46 Å, order 0.00"], "forming": ["Ta–Br 3.29 Å, order 0.47", "H–H 0.77 Å, order 0.82"], "other_bonds_between_the_two": ["Ta–H 2.62 Å, order 0.14"], "charge_on_the_first_reactants_atoms_e": 0.51, "structure_Å": "Ta 0.00 0.00 0.00; C -1.34 1.95 -0.22; H -1.38 2.54 -1.13; C -2.19 0.87 0.13; H -3.00 0.48 -0.48; C -1.86 0.45 1.45; H -2.29 -0.39 2.00; C -0.80 1.25 1.91; H -0.28 1.11 2.86; C -0.44 2.17 0.88; H 0.33 2.93 0.93; C 0.02 -1.08 -2.12; H -0.01 -0.54 -3.06; C -1.10 -1.57 -1.39; H -2.15 -1.44 -1.67; C -0.62 -2.31 -0.26; H -1.21 -2.77 0.52; C 0.79 -2.27 -0.30; H 1.44 -2.69 0.47; C 1.20 -1.49 -1.42; H 2.22 -1.29 -1.72; H 1.44 0.90 -0.43; H 2.23 0.38 1.22; H 0.16 0.95 -1.41; Br 0.36 -1.63 2.84; H 1.95 -0.10 1.75"}], "lowest_complexes_found": [{"what": "the reactants' complex", "enthalpy_over_the_free_reactants_at_298_K_kJ_mol": {"ωB97M-V": -28.2, "PW6B95-D3(BJ)": -32.4, "PBE0-D3(BJ)": -37.6, "r²SCAN-D4": -36.8, "range": "9.4 kJ/mol, 28% of their mean size", "signs": "agree"}, "entropy_at_298_K_J_mol_K": -134.9, "parting": ["Ta–H 1.78 Å, order 0.78", "H–Br 1.48 Å, order 0.81"], "forming": ["Ta–Br 4.11 Å, order 0.08", "H–H 1.44 Å, order 0.11"], "charge_on_the_first_reactants_atoms_e": 0.1}]}], "rates": {"°C": [100, 200, 300, 400], "log10_rate_constant_cm3_per_molecule_and_s": {"ωB97M-V": [-19.9, -18.3, -17.2, -16.4], "PW6B95-D3(BJ)": [-18.5, -17.1, -16.3, -15.6], "PBE0-D3(BJ)": [-19.6, -18.1, -17.0, -16.3], "r²SCAN-D4": [-19.6, -18.0, -17.0, -16.2], "range": [1.4, 1.2, 0.9, 0.8]}, "ωB97M-V_log10_chance_per_collision": [-10.3, -8.8, -7.7, -7.0], "ωB97M-V_limited_at_300_°C_by": "a saddle", "ωB97M-V_tunnelling_factor_at_the_highest_saddle": [1.2, 1.1, 1.1, 1.1]}, "run_times": ["search over shapes, conformers and spins, with the learned potential OrbMol-v2, 4 runs (2 to 24 atoms): 12 to 292 s each on 4 vCPUs (AMD EPYC, Intel Xeon).", "ωB97X-D3(BJ) relaxations and vibrations, and single points in four functionals, in PySCF, 2 runs (24 atoms): 2,384 to 6,765 s each on 8 vCPUs (AMD EPYC).", "ωB97X-D3(BJ) relaxations and vibrations, and single points in four functionals, in PySCF, 2 runs (2 atoms): 8 to 10 s each on 4 vCPUs (AMD EPYC).", "search for a reaction's path, with the learned potential OrbMol-v2, 2 runs (26 atoms): 1,025 to 1,856 s each on 16 vCPUs (AMD EPYC, Intel Xeon).", "ωB97X-D3(BJ) saddle search and vibrations, and single points in four functionals, in PySCF (26 atoms): 2,153 s on 16 vCPUs (Intel Xeon).", "ωB97X-D3(BJ) relaxation of a complex, its vibrations, and single points in four functionals, in PySCF (26 atoms): 3,506 s on 16 vCPUs (Intel Xeon)."]}